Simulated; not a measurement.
{"material": "I-42d CdSnP₂(110) on R-3m RbNdSe₂(10-11)", "family": "junctions of semiconductors and insulators", "design": {"substrate": "RbNdSe2", "film": "CdSnP2", "fit": 1}, "method": "One abrupt interface between two stoichiometric slabs in vacuum, at 0 K, with the film strained to the substrate. Indices are on the axes of each space group's standard setting. Each crystal was relaxed beforehand in r²SCAN+rVV10 in VASP. The learned potential PET-MAD ranked its faces and endings, and with D3 chose the arrangement, and but for magnetic metals and some other magnets set the film's thinning and inner displacements and each slab's far face, which DFT holds as they are. r²SCAN+rVV10 in our DFT code (PAW, 480 eV, dipole correction) relaxed up to 6 Å on each side of the interface, and the same atoms of each slab alone, for up to three pairs of endings. The values are those of the pair with the highest work of separation less the cost of its two cuts, which is the potential's less what the bare slabs gain in DFT. Band edges are those of the unstrained bulk crystals in HSE06, plus any spin–orbit shift from r²SCAN in VASP, lined up by the atoms' potentials in each slab's middle, and followed to the interface along any field there.", "check_against_measurements": {"summary": "The valence offsets were compared with published measurements on 103 pairs, whatever face was measured, and the conduction offsets on 40, many of them derived from measured gaps. They were 0.91 and 0.93 eV off (root mean square). Half of the valence offsets were within 0.38 eV, but 19 missed by over 1 eV, and the worst by 3.9 eV. Sorted afterwards, those with a face that is said to be made neutral by a partly filled plane, or with a warning of a field, did no better than predicting no change, and those with a gap of over 6 eV were about 1.2 eV off. The work and the dipole are unchecked. About a fifth of the library was added after this comparison: most of its magnets, ordered alloys and semimetals, every crystal of over 24 atoms, and those with Pr, Nd or a noble gas.", "properties": {"valence offset": {"bar": "missed, with a mean error in a change of 0.92 eV, against a bar of 0.35 and 1.76 for predicting no change", "least_change_taken_as_resolved": "0.95 eV"}, "conduction offset": {"bar": "missed, with a mean error in a change of 0.70 eV, against a bar of 0.35 and 1.42 for predicting no change", "least_change_taken_as_resolved": "0.95 eV"}}}, "known_limit": "Our DFT code often warns that a k-mesh, which is shifted off Γ, lacks the crystal's symmetry. For 107 bulk crystals with that warning, the HSE06 gaps were within 0.1 eV of VASP's. Its effect on the slabs is untested.", "warnings": ["The 4f electrons of Nd are held in the core, as for a trivalent atom, by pslibrary's PAW files with an added f projector that was set by agreement with VASP.", "In real RbNdSe₂, 4f levels can lie inside this gap, which may then be narrower, and neither code has them.", "Nothing tests how far the two crystals would react in time, or whether this interface could be grown. Other faces, endings or oxygen contents can give very different values."], "caution": "Some of these results are doubtful; see the notes after them.", "substrate": {"formula": "RbNdSe2", "space_group": "R-3m", "lattice_lengths_A": [4.344, 4.344, 23.773], "face": "(10-11)", "cells_in_the_ending": 2, "outer_planes_before_relaxing": "Rb, Se₂ at 0.9 Å, Nd₂ at 1.9 Å, Se₂ at 2.8 Å", "on_the_relaxed_bare_face": "each element's outermost atom lies at a depth of 0.0 Å for Rb, 0.9 Å for Se and 2.1 Å for Nd", "hse06_gap_eV": 2.51, "r2scan_rvv10_gap_without_spin_orbit_coupling_eV": 2.18, "spin_orbit_coupling_included": true, "bare_ionisation_energy_eV": 4.61, "bare_electron_affinity_eV": 2.1}, "film": {"formula": "CdSnP2", "space_group": "I-42d", "lattice_lengths_A": [5.911, 5.911, 11.564], "face": "(110)", "cells_in_the_ending": 1, "outer_planes_before_relaxing": "CdSnP₂, CdSnP₂ at 2.1 Å", "on_the_relaxed_bare_face": "each element's outermost atom lies at a depth of 0.0 Å for P, 0.8 Å for Cd and 0.8 Å for Sn", "note": "The lattice lengths are the unstrained crystal's, and the bare levels the strained film's.", "hse06_gap_eV": 1.2, "r2scan_rvv10_gap_without_spin_orbit_coupling_eV": 0.82, "spin_orbit_coupling_included": true, "bare_ionisation_energy_eV": 5.55, "bare_electron_affinity_eV": 4.35}, "fit": "3 cells of CdSnP₂(110) on 4 of RbNdSe₂(10-11), with [1-10] along [01-1-1], in 139.4 Å² and 212 atoms; the film is strained by −0.2% and −3.7% in the plane and +1.8% along its normal", "values": {"valence_offset_eV": 0.89, "conduction_offset_eV": -0.42, "work_of_separation_J_per_m2": 0.43, "shortest_distance_across_A": 2.62, "interface_dipole_eV": 1.83, "alignment": "straddling (type I), with the lower conduction edge in CdSnP₂ and the higher valence edge in CdSnP₂"}, "standard_errors": {}, "definitions": {"valence_offset_eV": "The film's valence edge less the substrate's.", "conduction_offset_eV": "The film's conduction edge less the substrate's.", "work_of_separation_J_per_m2": "The energy to part the interface into two relaxed slabs, with the film still strained.", "shortest_distance_across_A": "The shortest distance between an atom of the substrate and one of the film.", "interface_dipole_eV": "How far joining raises the film's levels against the substrate's, from where a common vacuum level puts them."}, "search": ["the learned potential PET-MAD, with D3's dispersion, relaxed 32 placings, and has a work of separation of 0.49 J/m² for this one", "RbNdSe₂(10-11) is made neutral by a partly filled outer plane, and ends, before relaxing and in 2 cells of its face, in Rb, Se₂ at 0.9 Å, Nd₂ at 1.9 Å, Se₂ at 2.8 Å", "CdSnP₂ ends, before relaxing and in one cell of its face, in CdSnP₂, CdSnP₂ at 2.1 Å", "the potential has no spin, and was given La in place of Nd"], "other_endings": [], "bonding": "shortest distance across 2.62 Å (Sn–Se, the film's atom first); contacts within 1.17 times their covalent radii and 0.7 Å of both atoms' shortest: Sn–Se 1.4 per nm² at 2.62–2.73 Å, Cd–Se 0.7 per nm² at 2.79 Å, P–Nd 1.4 per nm² at 3.13–3.28 Å, P–Rb 4.3 per nm² at 3.14–3.81 Å, Cd–Rb 0.7 per nm² at 3.25 Å, Sn–Rb 0.7 per nm² at 3.51 Å", "structure": {"cell_A": [[-2.172, 8.023, 0.0], [-15.204, -8.023, 0.0], [0.0, 0.0, 56.0]], "symbols": "Rb Se Se Nd Nd Se Se Rb Rb Se Se Nd Nd Se Se Rb Rb Se Se Nd Nd Se Se Rb Rb Se Se Nd Nd Se Se Rb Rb Se Se Nd Nd Se Se Rb Rb Se Se Nd Nd Se Se Rb Rb Se Se Nd Nd Se Se Rb Rb Se Se Nd Nd Se Se Rb Rb Se Se Nd Nd Se Se Rb Rb Se Se Nd Nd Se Se Rb P Cd Sn P P Cd Sn P P Cd Sn P P Cd Sn P P Cd Sn P P Cd Sn P P Cd Sn P P Cd Sn P P Cd Sn P P Cd Sn P P Cd Sn P P Cd Sn P P Cd Sn P P Cd Sn P P Cd Sn P P Cd Sn P P Cd Sn P P Cd Sn P P Cd Sn P P Cd Sn P P Cd Sn P P Cd Sn P P Cd Sn P P Cd Sn P P Cd Sn P P Cd Sn P P Cd Sn P P Cd Sn P P Cd Sn P P Cd Sn P P Cd Sn P P Cd Sn P P Cd Sn P", "substrate_atoms": 80, "positions_from_the_learned_potential_A": [[-4.38, 5.22, 7.01], [-2.21, 7.55, 7.93], [-4.31, -0.4, 7.89], [-6.53, 1.04, 9.03], [-2.16, 1.13, 9.08], [-4.37, 3.07, 9.88], [-8.66, 3.0, 9.94], [-2.13, 5.55, 10.73], [-6.55, 5.57, 10.71], [-6.5, 0.06, 11.78], [-2.18, 0.06, 11.79], [-4.34, 1.95, 12.73], [-8.69, 1.95, 12.73], [-2.17, 3.74, 13.72], [-6.52, 3.74, 13.72], [-6.52, -1.76, 14.59], [-4.34, 6.26, 14.59], [-4.34, 0.75, 15.46], [-8.69, 0.75, 15.46], [-2.17, 2.54, 16.45], [-6.52, 2.54, 16.45], [-8.69, 4.33, 17.43], [-4.34, 4.33, 17.43], [-4.34, -1.18, 18.3], [-2.17, 6.85, 18.3], [-2.17, 1.34, 19.18], [-6.52, 1.34, 19.18], [-8.71, 3.19, 20.19], [-4.32, 3.11, 20.2], [-6.44, 4.87, 21.14], [-2.19, 4.89, 21.38], [-2.1, -0.69, 22.28], [-6.63, -0.51, 21.88], [-8.94, 1.9, 22.84], [-4.25, 1.75, 22.87], [-6.63, 3.31, 23.82], [-2.25, 3.57, 24.17], [-4.79, 4.42, 25.74], [-6.11, -2.45, 24.26], [-3.93, -0.27, 25.67], [-10.89, -2.8, 7.01], [-8.72, -0.47, 7.93], [-12.99, -0.4, 7.89], [-15.22, 1.04, 9.03], [-10.84, 1.13, 9.08], [-10.88, -4.95, 9.88], [-15.18, -5.02, 9.94], [-8.64, -2.47, 10.73], [-13.07, -2.46, 10.71], [-15.19, 0.06, 11.78], [-10.87, 0.06, 11.79], [-13.03, 1.95, 12.73], [-15.2, -6.07, 12.73], [-8.69, -4.28, 13.72], [-13.03, -4.28, 13.72], [-15.2, -1.76, 14.59], [-10.86, -1.76, 14.59], [-13.03, 0.75, 15.46], [-15.2, -7.27, 15.46], [-10.86, 2.54, 16.45], [-13.03, -5.48, 16.45], [-15.2, -3.69, 17.43], [-10.86, -3.69, 17.43], [-13.03, -1.18, 18.3], [-8.69, -1.18, 18.3], [-10.86, 1.34, 19.18], [-13.03, -6.68, 19.18], [-15.21, -4.88, 20.29], [-10.87, -4.86, 20.29], [-13.07, -2.99, 21.23], [-8.75, -3.02, 21.22], [-11.04, -0.4, 22.04], [-15.24, -0.5, 22.09], [-15.13, -5.98, 23.13], [-13.08, 2.21, 23.19], [-12.91, -3.85, 24.12], [-8.48, -3.99, 24.07], [-10.52, -1.9, 24.82], [-15.41, -2.53, 24.97], [-15.43, 0.66, 25.57], [-3.39, 6.56, 48.99], [-0.56, 0.84, 48.19], [-1.74, 5.01, 48.2], [-2.34, 2.64, 48.7], [-4.3, -0.06, 46.5], [-13.16, -4.34, 46.63], [-3.5, 2.3, 46.49], [-14.05, -6.72, 46.4], [-2.14, 2.61, 44.38], [-16.52, -3.01, 44.31], [-15.41, -7.02, 44.33], [-3.24, 6.69, 44.35], [-14.06, -6.69, 42.26], [-3.45, 2.34, 42.22], [-13.23, -4.35, 42.22], [-4.28, -0.06, 42.19], [-3.2, 6.62, 40.13], [-15.4, -7.02, 40.1], [-16.49, -3.01, 40.09], [-2.12, 2.67, 40.05], [-4.29, -0.0, 38.0], [-4.53, 6.35, 37.96], [-3.46, 2.34, 37.96], [-14.06, -6.75, 37.93], [-2.11, 2.61, 35.87], [-16.48, -3.01, 35.84], [-15.4, -7.02, 35.84], [-3.2, 6.68, 35.8], [-14.06, -6.69, 33.75], [-3.45, 2.34, 33.7], [-13.23, -4.35, 33.7], [-4.28, -0.06, 33.67], [-3.24, 6.62, 31.58], [-15.47, -7.03, 31.68], [-16.52, -3.03, 31.6], [-2.19, 2.65, 31.48], [-4.42, 0.03, 29.4], [-4.52, 6.46, 29.31], [-3.59, 2.42, 29.38], [-13.9, -6.73, 29.67], [-2.14, 2.63, 27.28], [-1.4, 5.16, 27.47], [-0.5, 0.93, 28.06], [-3.24, 6.86, 27.05], [-7.73, 1.21, 48.99], [-7.08, 3.51, 48.19], [-6.08, -0.34, 48.2], [-6.68, -2.7, 48.7], [-10.82, 2.62, 46.5], [-4.48, 6.36, 46.63], [-7.84, -3.05, 46.49], [-5.36, 3.98, 46.4], [-6.48, -2.74, 44.38], [-5.66, -0.34, 44.31], [-6.73, 3.68, 44.33], [-7.59, 1.34, 44.35], [-5.37, 4.01, 42.26], [-7.79, -3.01, 42.22], [-4.54, 6.35, 42.22], [-10.8, 2.61, 42.19], [-7.54, 1.27, 40.13], [-6.71, 3.67, 40.1], [-5.63, -0.34, 40.09], [-6.46, -2.68, 40.05], [-10.8, 2.67, 38.0], [-8.88, 1.0, 37.96], [-7.8, -3.01, 37.96], [-5.37, 3.95, 37.93], [-6.45, -2.74, 35.87], [-5.62, -0.34, 35.84], [-6.71, 3.67, 35.84], [-7.55, 1.33, 35.8], [-5.37, 4.01, 33.75], [-7.79, -3.01, 33.7], [-4.54, 6.35, 33.7], [-10.8, 2.61, 33.67], [-7.62, 1.24, 31.51], [-6.77, 3.63, 31.64], [-5.64, -0.32, 31.58], [-6.47, -2.67, 31.59], [-10.8, 2.64, 29.55], [-8.86, 1.06, 29.11], [-7.77, -3.04, 29.48], [-5.43, 4.1, 29.52], [-6.71, -2.79, 27.22], [-6.43, -0.32, 27.75], [-6.82, 3.75, 27.49], [-7.73, 1.57, 26.74], [-12.08, -4.13, 48.99], [-11.42, -1.84, 48.19], [-12.6, 2.33, 48.2], [-13.2, -0.03, 48.7], [-15.16, -2.73, 46.5], [-8.82, 1.01, 46.63], [-14.36, -0.37, 46.49], [-9.7, -1.37, 46.4], [-13.0, -0.07, 44.38], [-12.17, 2.34, 44.31], [-11.07, -1.67, 44.33], [-11.93, -4.01, 44.35], [-9.72, -1.34, 42.26], [-14.31, -0.34, 42.22], [-8.88, 1.0, 42.22], [-15.14, -2.74, 42.19], [-11.88, -4.07, 40.13], [-11.05, -1.67, 40.1], [-12.14, 2.34, 40.09], [-12.98, -0.0, 40.05], [-15.15, -2.68, 38.0], [-13.22, -4.35, 37.96], [-14.31, -0.34, 37.96], [-9.71, -1.4, 37.93], [-12.97, -0.06, 35.87], [-12.14, 2.34, 35.84], [-11.06, -1.68, 35.84], [-11.89, -4.01, 35.8], [-9.72, -1.34, 33.75], [-14.31, -0.34, 33.7], [-8.88, 1.0, 33.7], [-15.14, -2.74, 33.67], [-11.82, -4.04, 31.63], [-10.93, -1.65, 31.51], [-12.14, 2.29, 31.62], [-12.93, -0.06, 31.6], [-15.14, -2.75, 29.53], [-13.15, -4.32, 29.47], [-14.23, -0.44, 29.5], [-9.68, -1.4, 29.27], [-13.0, -0.25, 27.33], [-12.5, 2.19, 27.77], [-11.2, -2.0, 27.33], [-12.18, -4.28, 27.12]], "relaxed_positions_A": [[-4.38, 5.22, 7.01], [-2.21, 7.55, 7.93], [-4.31, -0.4, 7.89], [-6.53, 1.04, 9.03], [-2.16, 1.13, 9.08], [-4.37, 3.07, 9.88], [-8.66, 3.0, 9.94], [-2.13, 5.55, 10.73], [-6.55, 5.57, 10.71], [-6.5, 0.06, 11.78], [-2.18, 0.06, 11.79], [-4.34, 1.95, 12.73], [-8.69, 1.95, 12.73], [-2.17, 3.74, 13.72], [-6.52, 3.74, 13.72], [-6.52, -1.76, 14.59], [-4.34, 6.26, 14.59], [-4.34, 0.75, 15.46], [-8.69, 0.75, 15.46], [-2.17, 2.54, 16.45], [-6.52, 2.54, 16.45], [-8.69, 4.33, 17.43], [-4.34, 4.33, 17.43], [-4.34, -1.18, 18.3], [-2.17, 6.85, 18.3], [-2.17, 1.34, 19.18], [-6.52, 1.34, 19.18], [-8.71, 3.13, 20.11], [-4.32, 3.09, 20.15], [-6.45, 4.87, 21.07], [-2.19, 4.84, 21.32], [-2.08, -0.65, 22.15], [-6.63, -0.53, 21.88], [-8.9, 1.88, 22.77], [-4.27, 1.76, 22.79], [-6.64, 3.41, 23.61], [-2.23, 3.54, 24.03], [-4.82, 4.38, 25.6], [-6.21, -2.52, 24.26], [-3.93, -0.32, 25.58], [-10.89, -2.8, 7.01], [-8.72, -0.47, 7.93], [-12.99, -0.4, 7.89], [-15.22, 1.04, 9.03], [-10.84, 1.13, 9.08], [-10.88, -4.95, 9.88], [-15.18, -5.02, 9.94], [-8.64, -2.47, 10.73], [-13.07, -2.46, 10.71], [-15.19, 0.06, 11.78], [-10.87, 0.06, 11.79], [-13.03, 1.95, 12.73], [-15.2, -6.07, 12.73], [-8.69, -4.28, 13.72], [-13.03, -4.28, 13.72], [-15.2, -1.76, 14.59], [-10.86, -1.76, 14.59], [-13.03, 0.75, 15.46], [-15.2, -7.27, 15.46], [-10.86, 2.54, 16.45], [-13.03, -5.48, 16.45], [-15.2, -3.69, 17.43], [-10.86, -3.69, 17.43], [-13.03, -1.18, 18.3], [-8.69, -1.18, 18.3], [-10.86, 1.34, 19.18], [-13.03, -6.68, 19.18], [-15.21, -4.9, 20.23], [-10.89, -4.88, 20.21], [-13.06, -3.04, 21.18], [-8.74, -3.06, 21.09], [-11.04, -0.41, 22.01], [-15.23, -0.55, 22.05], [-15.13, -6.0, 23.06], [-13.1, 2.16, 23.06], [-12.93, -3.89, 24.01], [-8.53, -4.05, 23.78], [-10.54, -2.04, 24.73], [-15.4, -2.6, 24.86], [-15.41, 0.62, 25.5], [-3.36, 6.55, 48.94], [-0.54, 0.82, 48.14], [-1.71, 4.99, 48.15], [-2.31, 2.63, 48.64], [-4.28, -0.07, 46.44], [-13.14, -4.35, 46.57], [-3.47, 2.29, 46.44], [-14.02, -6.74, 46.35], [-2.11, 2.59, 44.33], [-16.49, -3.02, 44.26], [-15.39, -7.03, 44.28], [-3.22, 6.68, 44.3], [-14.04, -6.7, 42.21], [-3.42, 2.32, 42.16], [-13.2, -4.36, 42.16], [-4.26, -0.08, 42.13], [-3.17, 6.61, 40.07], [-15.37, -7.04, 40.04], [-16.46, -3.03, 40.04], [-2.09, 2.66, 40.0], [-4.26, -0.02, 37.95], [-4.51, 6.34, 37.9], [-3.43, 2.32, 37.91], [-14.03, -6.76, 37.88], [-2.09, 2.6, 35.81], [-16.46, -3.02, 35.79], [-15.37, -7.04, 35.78], [-3.18, 6.67, 35.74], [-14.04, -6.7, 33.69], [-3.42, 2.32, 33.65], [-13.2, -4.36, 33.65], [-4.26, -0.08, 33.62], [-3.21, 6.6, 31.52], [-15.46, -7.04, 31.63], [-16.49, -3.04, 31.54], [-2.17, 2.65, 31.41], [-4.36, 0.02, 29.35], [-4.47, 6.45, 29.24], [-3.56, 2.41, 29.3], [-13.9, -6.77, 29.6], [-2.15, 2.58, 27.17], [-1.37, 5.09, 27.37], [-0.5, 0.89, 27.99], [-3.21, 6.82, 26.95], [-7.71, 1.2, 48.94], [-7.05, 3.5, 48.14], [-6.06, -0.35, 48.15], [-6.66, -2.72, 48.64], [-10.79, 2.6, 46.44], [-4.45, 6.35, 46.57], [-7.82, -3.06, 46.44], [-5.33, 3.96, 46.35], [-6.46, -2.76, 44.33], [-5.63, -0.35, 44.26], [-6.7, 3.67, 44.28], [-7.56, 1.33, 44.3], [-5.35, 4.0, 42.21], [-7.77, -3.02, 42.16], [-4.52, 6.33, 42.16], [-10.77, 2.6, 42.13], [-7.52, 1.26, 40.07], [-6.68, 3.66, 40.04], [-5.6, -0.35, 40.04], [-6.44, -2.69, 40.0], [-10.78, 2.66, 37.95], [-8.85, 0.99, 37.9], [-7.77, -3.03, 37.91], [-5.34, 3.94, 37.88], [-6.43, -2.75, 35.81], [-5.6, -0.35, 35.79], [-6.69, 3.66, 35.78], [-7.52, 1.32, 35.74], [-5.35, 4.0, 33.69], [-7.77, -3.02, 33.65], [-4.52, 6.33, 33.65], [-10.77, 2.6, 33.62], [-7.59, 1.22, 31.45], [-6.73, 3.61, 31.57], [-5.61, -0.34, 31.53], [-6.43, -2.68, 31.55], [-10.77, 2.64, 29.48], [-8.84, 1.03, 29.06], [-7.71, -3.05, 29.43], [-5.4, 4.09, 29.42], [-6.66, -2.8, 27.17], [-6.37, -0.32, 27.74], [-6.78, 3.71, 27.37], [-7.73, 1.52, 26.7], [-12.05, -4.15, 48.94], [-11.4, -1.85, 48.14], [-12.57, 2.32, 48.15], [-13.17, -0.04, 48.64], [-15.14, -2.75, 46.44], [-8.79, 1.0, 46.57], [-14.33, -0.38, 46.44], [-9.68, -1.39, 46.35], [-12.97, -0.08, 44.33], [-12.15, 2.32, 44.26], [-11.05, -1.68, 44.28], [-11.9, -4.02, 44.3], [-9.69, -1.35, 42.21], [-14.28, -0.35, 42.16], [-8.86, 0.99, 42.16], [-15.12, -2.75, 42.13], [-11.86, -4.09, 40.07], [-11.03, -1.69, 40.04], [-12.12, 2.32, 40.04], [-12.95, -0.02, 40.0], [-15.12, -2.69, 37.95], [-13.2, -4.36, 37.9], [-14.29, -0.35, 37.91], [-9.69, -1.41, 37.88], [-12.95, -0.08, 35.81], [-12.11, 2.32, 35.79], [-11.03, -1.69, 35.78], [-11.86, -4.03, 35.74], [-9.69, -1.35, 33.69], [-14.28, -0.35, 33.65], [-8.86, 0.99, 33.65], [-15.12, -2.75, 33.62], [-11.8, -4.06, 31.57], [-10.92, -1.66, 31.44], [-12.12, 2.27, 31.55], [-12.92, -0.08, 31.53], [-15.13, -2.77, 29.45], [-13.14, -4.35, 29.4], [-14.21, -0.46, 29.41], [-9.66, -1.44, 29.2], [-12.95, -0.25, 27.25], [-12.48, 2.21, 27.7], [-11.19, -2.06, 27.26], [-12.2, -4.32, 27.02]], "largest_force_eV_per_A": 0.018}, "notes_on_the_results": {"warnings": ["RbNdSe₂'s bare levels, and so the dipole, are those of its partly filled plane, and may be far from a real surface's. So may the line-up, where the crystals hardly bond.", "The joined cell has rearranged, moving an atom of Rb in RbNdSe₂ by 2.5 Å, and another search could end elsewhere."]}, "run_times": ["structure search with the learned potential PET-MAD and D3 (212 atoms): 351 s on 16 vCPUs (Intel Xeon).", "r²SCAN+rVV10 potentials and edges of a bulk crystal in our DFT code, 2 runs (4 to 8 atoms): 5 to 12 s each on 16 vCPUs (AMD EPYC).", "HSE06 band edges of a bulk crystal in our DFT code (4 atoms): 32 s on 16 vCPUs (AMD EPYC).", "HSE06 band edges of a bulk crystal in our DFT code (8 atoms): 9 s on 16 vCPUs (AMD EPYC).", "r²SCAN+rVV10 relaxation of a slab in our DFT code, 3 runs (80 to 212 atoms): 170 to 1,126 s each on 16 vCPUs (AMD EPYC).", "r²SCAN+rVV10 single point of a slab in our DFT code (212 atoms): 369 s on 60 vCPUs (Intel Xeon).", "r²SCAN+rVV10 single point of a slab in our DFT code, 2 runs (80 to 132 atoms): 126 to 202 s each on 16 vCPUs (AMD EPYC)."]}